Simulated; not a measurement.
{"material": "P6₃/mmc C(0001) on P4₂/mnm GeO₂(100)", "family": "metals on semiconductors and insulators", "design": {"substrate": "GeO2", "film": "C P6_3/mmc", "fit": 1}, "method": "One abrupt interface between two stoichiometric slabs in vacuum, at 0 K, with the film strained to the substrate. Indices are on the axes of each space group's standard setting. Each crystal was relaxed beforehand in r²SCAN+rVV10 in VASP. The learned potential PET-MAD ranked its faces and endings, and with D3 chose the arrangement, and but for magnetic metals and some other magnets set the film's thinning and inner displacements and each slab's far face, which DFT holds as they are. r²SCAN+rVV10 in our DFT code (PAW, 480 eV, dipole correction) relaxed up to 6 Å on each side of the interface, and the same atoms of each slab alone, for up to three pairs of endings. The values are those of the pair with the highest work of separation less the cost of its two cuts, which is the potential's less what the bare slabs gain in DFT. Band edges are those of the unstrained bulk crystals in HSE06, plus any spin–orbit shift from r²SCAN in VASP, lined up by the atoms' potentials in each slab's middle, and followed to the interface along any field there.", "check_against_measurements": {"summary": "The barriers were compared with published measurements on 249 pairs, whatever face was measured and with a pair's two barriers related by its measured gap, and were 0.45 eV off for electrons and 0.53 for holes (root mean square), with the largest misses on wide gaps. Their differences between two substrates under one metal beat predicting none, though for electrons only narrowly without the gaps of over 5 eV, but those between two metals on one substrate didn't: they were 0.44 eV off against 0.38, though 70% of those measured at 0.2 eV or more had the right sign. The works were compared with those of 62 pairs, mostly from liquid drops on ceramics or glass and then raised by 28% (the median by which the solid metals' calculated surface energies exceed their liquids' measured surface tensions), and were 0.76 J/m² too high on average, most of all on nitrides, SiC and diamond, and their differences were worse than predicting none (1.04 against 0.54 J/m²). The dipole is unchecked. Where two metals' barriers were calculated to differ by 0.65 eV or more, the measured difference was typically a third of that, so a ranking of metals is the calculation's, and may not hold in real contacts. The 25 electron barriers that were calculated at 0.6 eV or less, with 1.5 eV or more for holes, were 0.5 eV too low on average. About a fifth of the library was added after this comparison: most of its magnets, ordered alloys and semimetals, every crystal of over 24 atoms, and those with Pr, Nd or a noble gas. Eleven electron barriers with those metals, seven of them Cr's, were then 0.77 eV off, or 0.43 without Cr on BN, which was 2.2 eV too low. Three more were stopped unfinished.", "properties": {"electron barrier": {"bar": "missed, with an error in a change of substrate of 0.63 eV, against a bar of 0.40 and 1.31 for predicting no change", "least_change_taken_as_resolved": "0.65 eV"}, "hole barrier": {"bar": "missed, with an error in a change of substrate of 0.80 eV, against a bar of 0.40 and 1.71 for predicting no change", "least_change_taken_as_resolved": "0.8 eV"}}, "failed": {"a barrier's change between two metals on one substrate": "an error of 0.44 eV, against a bar of 0.40 and 0.38 for predicting no change", "work of separation": "an error in a change of 1.04 J/m², against a bar of 0.45 and 0.54 for predicting no change"}}, "known_limit": "Against measurements of liquid metals on crystals with a gap, this method's works of separation did worse than predicting no change. They are those of ideal, clean faces, and can be many times the measured ones, above all on diamond, SiC and nitrides.", "warnings": ["Nothing tests how far the two crystals would react in time, or whether this interface could be grown. Other faces, endings or oxygen contents can give very different values."], "caution": "Some of these results are doubtful; see the notes after them.", "substrate": {"formula": "GeO2", "space_group": "P4_2/mnm", "lattice_lengths_A": [4.4, 4.4, 2.875], "face": "(100)", "cells_in_the_ending": 1, "outer_planes_before_relaxing": "O, Ge at 0.9 Å, O at 1.7 Å, O at 2.2 Å", "on_the_relaxed_bare_face": "each element's outermost atom lies at a depth of 0.0 Å for O and 1.0 Å for Ge", "hse06_gap_eV": 3.75, "r2scan_rvv10_gap_without_spin_orbit_coupling_eV": 2.51, "spin_orbit_coupling_included": true, "bare_ionisation_energy_eV": 9.58, "bare_electron_affinity_eV": 5.83}, "film": {"formula": "C", "space_group": "P6_3/mmc", "lattice_lengths_A": [2.456, 2.456, 6.64], "face": "(0001)", "cells_in_the_ending": 1, "outer_planes_before_relaxing": "C₂, C₂ at 3.3 Å", "note": "The lattice lengths are the unstrained crystal's, and the bare levels the strained film's.", "bare_work_function_eV": 4.32}, "fit": "12 cells of C(0001) on 5 of GeO₂(100), with [1-100] along [010], in 63.2 Å² and 216 atoms; the film is strained by +3.4% and −2.4% in the plane and +0.2% along its normal", "values": {"electron_barrier_eV": -0.0, "hole_barrier_eV": 3.75, "work_of_separation_J_per_m2": 0.32, "shortest_distance_across_A": 3.17, "interface_dipole_eV": -1.51}, "standard_errors": {"electron_barrier_eV": 0.2, "hole_barrier_eV": 0.2, "interface_dipole_eV": 0.2}, "definitions": {"electron_barrier_eV": "The substrate's conduction edge less the Fermi level.", "hole_barrier_eV": "The Fermi level less the substrate's valence edge.", "work_of_separation_J_per_m2": "The energy to part the interface into two relaxed slabs, with the film still strained.", "shortest_distance_across_A": "The shortest distance between an atom of the substrate and one of the film.", "interface_dipole_eV": "How far joining raises the film's levels against the substrate's, from where a common vacuum level puts them.", "standard_errors": "Rough allowances for tied endings, a field in a slab, charge in r²SCAN's bands or a semimetal's gap on the k-mesh. They aren't statistical, and leave out the method's own error."}, "search": ["the learned potential PET-MAD, with D3's dispersion, relaxed 32 placings, and has a work of separation of 0.34 J/m² for this one", "GeO₂ ends, before relaxing and in one cell of its face, in O, Ge at 0.9 Å, O at 1.7 Å, O at 2.2 Å", "C ends, before relaxing and in one cell of its face, in C₂, C₂ at 3.3 Å"], "other_endings": [], "bonding": "shortest distance across 3.17 Å (C–O, the film's atom first); contacts within 1.17 times their covalent radii and 0.7 Å of both atoms' shortest: none", "structure": {"cell_A": [[0.0, 4.4, 0.0], [-14.376, 0.0, 0.0], [0.0, 0.0, 44.8]], "symbols": "O Ge O O Ge O O Ge O O Ge O O Ge O O Ge O O Ge O O Ge O O Ge O O Ge O O Ge O O Ge O O Ge O O Ge O O Ge O O Ge O O Ge O O Ge O O Ge O O Ge O O Ge O O Ge O O Ge O O Ge O O Ge O O Ge O O Ge O O Ge O O Ge O O Ge O O Ge O O Ge O O Ge O O Ge O O Ge O O Ge O O Ge O O Ge O O Ge O O Ge O C C C C C C C C C C C C C C C C C C C C C C C C C C C C C C C C C C C C C C C C C C C C C C C C C C C C C C C C C C C C C C C C C C C C C C C C C C C C C C C C C C C C C C C C C C C C C C C C", "substrate_atoms": 120, "positions_from_the_learned_potential_A": [[-11.5, 1.6, 6.94], [-10.06, 2.12, 7.92], [-11.5, 3.2, 8.69], [-10.06, 0.92, 9.3], [-11.5, 0.0, 10.11], [-10.06, 3.54, 10.96], [-11.5, 1.34, 11.47], [-10.06, 2.2, 12.32], [-11.5, 3.06, 13.17], [-10.06, 0.86, 13.66], [-11.5, 0.0, 14.52], [-10.06, 3.54, 15.37], [-11.5, 1.34, 15.86], [-10.06, 2.2, 16.72], [-11.5, 3.06, 17.57], [-10.06, 0.86, 18.06], [-11.5, 0.0, 18.92], [-10.06, 3.55, 19.79], [-11.5, 1.34, 20.29], [-10.06, 2.21, 21.11], [-11.5, 3.12, 21.95], [-10.06, 1.01, 22.56], [-11.5, 4.33, 23.31], [-10.06, 3.83, 24.32], [-8.63, 1.6, 6.94], [-7.19, 2.12, 7.92], [-8.63, 3.2, 8.69], [-7.19, 0.92, 9.3], [-8.63, 0.0, 10.11], [-7.19, 3.54, 10.96], [-8.63, 1.34, 11.47], [-7.19, 2.2, 12.32], [-8.63, 3.06, 13.17], [-7.19, 0.86, 13.66], [-8.63, 0.0, 14.52], [-7.19, 3.54, 15.37], [-8.63, 1.34, 15.86], [-7.19, 2.2, 16.72], [-8.63, 3.06, 17.57], [-7.19, 0.86, 18.06], [-8.63, 0.0, 18.92], [-7.19, 3.55, 19.78], [-8.62, 1.35, 20.29], [-7.19, 2.2, 21.11], [-8.62, 3.11, 21.96], [-7.18, 1.0, 22.55], [-8.62, 4.33, 23.31], [-7.18, 3.82, 24.32], [-5.75, 1.6, 6.94], [-4.31, 2.12, 7.92], [-5.75, 3.2, 8.69], [-4.31, 0.92, 9.3], [-5.75, 0.0, 10.11], [-4.31, 3.54, 10.96], [-5.75, 1.34, 11.47], [-4.31, 2.2, 12.32], [-5.75, 3.06, 13.17], [-4.31, 0.86, 13.66], [-5.75, 0.0, 14.52], [-4.31, 3.54, 15.37], [-5.75, 1.34, 15.86], [-4.31, 2.2, 16.72], [-5.75, 3.06, 17.57], [-4.31, 0.86, 18.06], [-5.75, 0.0, 18.92], [-4.31, 3.55, 19.79], [-5.75, 1.34, 20.29], [-4.31, 2.2, 21.11], [-5.75, 3.11, 21.96], [-4.31, 1.0, 22.55], [-5.75, 4.33, 23.31], [-4.3, 3.83, 24.31], [-2.88, 1.6, 6.94], [-1.44, 2.12, 7.92], [-2.88, 3.2, 8.69], [-1.44, 0.92, 9.3], [-2.88, 0.0, 10.11], [-1.44, 3.54, 10.96], [-2.88, 1.34, 11.47], [-1.44, 2.2, 12.32], [-2.88, 3.06, 13.17], [-1.44, 0.86, 13.66], [-2.88, 0.0, 14.52], [-1.44, 3.54, 15.37], [-2.88, 1.34, 15.86], [-1.44, 2.2, 16.72], [-2.88, 3.06, 17.57], [-1.44, 0.86, 18.06], [-2.88, 0.0, 18.92], [-1.44, 3.55, 19.78], [-2.87, 1.34, 20.29], [-1.44, 2.21, 21.11], [-2.87, 3.11, 21.95], [-1.43, 1.01, 22.55], [-2.87, 4.33, 23.31], [-1.43, 3.83, 24.32], [-0.0, 1.6, 6.94], [-12.94, 2.12, 7.92], [-14.38, 3.2, 8.69], [-12.94, 0.92, 9.3], [-14.38, 0.0, 10.11], [-12.94, 3.54, 10.96], [-0.0, 1.34, 11.47], [-12.94, 2.2, 12.32], [0.0, 3.06, 13.17], [-12.94, 0.86, 13.66], [0.0, 0.0, 14.52], [-12.94, 3.54, 15.37], [0.0, 1.34, 15.86], [-12.94, 2.2, 16.72], [0.0, 3.06, 17.57], [-12.94, 0.86, 18.06], [0.0, 0.0, 18.92], [-12.94, 3.56, 19.79], [-14.38, 1.35, 20.29], [-12.94, 2.21, 21.11], [-14.37, 3.11, 21.95], [-12.94, 1.01, 22.55], [-14.37, 4.33, 23.31], [-12.93, 3.83, 24.31], [-10.48, 2.38, 37.86], [-10.48, 3.84, 37.86], [-10.47, 2.46, 34.31], [-11.67, 3.21, 34.31], [-10.49, 2.36, 30.79], [-10.5, 3.82, 30.79], [-10.53, 2.4, 27.26], [-11.72, 3.14, 27.22], [-12.88, 2.38, 37.86], [-12.88, 3.84, 37.86], [-12.87, 2.46, 34.31], [-14.07, 3.21, 34.31], [-12.88, 2.36, 30.76], [-12.89, 3.82, 30.76], [-12.93, 2.4, 27.21], [-14.13, 3.14, 27.23], [-11.68, 0.18, 37.86], [-11.68, 1.64, 37.86], [-11.67, 0.26, 34.31], [-12.87, 1.01, 34.31], [-11.69, 0.16, 30.77], [-11.69, 1.62, 30.76], [-11.73, 0.2, 27.22], [-12.92, 0.94, 27.21], [-0.9, 2.38, 37.86], [-0.9, 3.84, 37.86], [-0.89, 2.46, 34.31], [-2.09, 3.21, 34.31], [-0.91, 2.36, 30.79], [-0.91, 3.83, 30.79], [-0.95, 2.4, 27.26], [-2.14, 3.15, 27.31], [-14.07, 0.18, 37.86], [-14.07, 1.64, 37.86], [-14.07, 0.26, 34.31], [-0.89, 1.01, 34.31], [-14.09, 0.16, 30.75], [-14.08, 1.62, 30.76], [-14.13, 0.2, 27.22], [-0.95, 0.94, 27.25], [-3.29, 2.38, 37.86], [-3.29, 3.84, 37.86], [-3.28, 2.46, 34.31], [-4.48, 3.21, 34.31], [-3.3, 2.37, 30.85], [-3.31, 3.83, 30.87], [-3.34, 2.4, 27.36], [-4.54, 3.14, 27.4], [-2.09, 0.18, 37.86], [-2.09, 1.64, 37.86], [-2.09, 0.26, 34.31], [-3.28, 1.01, 34.31], [-2.11, 0.17, 30.82], [-2.11, 1.63, 30.82], [-2.14, 0.2, 27.31], [-3.34, 0.95, 27.36], [-5.69, 2.38, 37.86], [-5.69, 3.84, 37.86], [-5.68, 2.46, 34.31], [-6.88, 3.21, 34.31], [-5.7, 2.37, 30.89], [-5.7, 3.83, 30.89], [-5.74, 2.4, 27.42], [-6.94, 3.14, 27.4], [-4.49, 0.18, 37.86], [-4.49, 1.64, 37.86], [-4.48, 0.26, 34.31], [-5.68, 1.01, 34.31], [-4.51, 0.17, 30.88], [-4.5, 1.63, 30.88], [-4.54, 0.21, 27.4], [-5.74, 0.94, 27.42], [-8.08, 2.38, 37.86], [-8.08, 3.84, 37.86], [-8.08, 2.46, 34.31], [-9.27, 3.21, 34.31], [-8.1, 2.36, 30.87], [-8.1, 3.82, 30.86], [-8.13, 2.4, 27.35], [-9.33, 3.14, 27.3], [-6.89, 0.18, 37.86], [-6.89, 1.64, 37.86], [-6.88, 0.26, 34.31], [-8.08, 1.01, 34.31], [-6.9, 0.17, 30.89], [-6.9, 1.62, 30.88], [-6.94, 0.2, 27.39], [-8.14, 0.94, 27.36], [-9.28, 0.18, 37.86], [-9.28, 1.64, 37.86], [-9.27, 0.26, 34.31], [-10.47, 1.01, 34.31], [-9.3, 0.16, 30.82], [-9.29, 1.62, 30.83], [-9.33, 0.2, 27.3], [-10.53, 0.94, 27.26]], "relaxed_positions_A": [[-11.5, 1.6, 6.94], [-10.06, 2.12, 7.92], [-11.5, 3.2, 8.69], [-10.06, 0.92, 9.3], [-11.5, 0.0, 10.11], [-10.06, 3.54, 10.96], [-11.5, 1.34, 11.47], [-10.06, 2.2, 12.32], [-11.5, 3.06, 13.17], [-10.06, 0.86, 13.66], [-11.5, 0.0, 14.52], [-10.06, 3.54, 15.37], [-11.5, 1.34, 15.86], [-10.06, 2.2, 16.72], [-11.5, 3.06, 17.57], [-10.06, 0.86, 18.06], [-11.5, 0.0, 18.92], [-10.06, 3.54, 19.76], [-11.5, 1.34, 20.27], [-10.06, 2.2, 21.12], [-11.5, 3.12, 21.93], [-10.06, 1.0, 22.55], [-11.5, 4.32, 23.31], [-10.06, 3.78, 24.28], [-8.63, 1.6, 6.94], [-7.19, 2.12, 7.92], [-8.63, 3.2, 8.69], [-7.19, 0.92, 9.3], [-8.63, 0.0, 10.11], [-7.19, 3.54, 10.96], [-8.63, 1.34, 11.47], [-7.19, 2.2, 12.32], [-8.63, 3.06, 13.17], [-7.19, 0.86, 13.66], [-8.63, 0.0, 14.52], [-7.19, 3.54, 15.37], [-8.63, 1.34, 15.86], [-7.19, 2.2, 16.72], [-8.63, 3.06, 17.57], [-7.19, 0.86, 18.06], [-8.63, 0.0, 18.92], [-7.19, 3.54, 19.76], [-8.62, 1.34, 20.28], [-7.19, 2.2, 21.12], [-8.63, 3.12, 21.93], [-7.19, 1.0, 22.55], [-8.63, 4.32, 23.32], [-7.19, 3.78, 24.29], [-5.75, 1.6, 6.94], [-4.31, 2.12, 7.92], [-5.75, 3.2, 8.69], [-4.31, 0.92, 9.3], [-5.75, 0.0, 10.11], [-4.31, 3.54, 10.96], [-5.75, 1.34, 11.47], [-4.31, 2.2, 12.32], [-5.75, 3.06, 13.17], [-4.31, 0.86, 13.66], [-5.75, 0.0, 14.52], [-4.31, 3.54, 15.37], [-5.75, 1.34, 15.86], [-4.31, 2.2, 16.72], [-5.75, 3.06, 17.57], [-4.31, 0.86, 18.06], [-5.75, 0.0, 18.92], [-4.31, 3.54, 19.76], [-5.75, 1.34, 20.28], [-4.31, 2.2, 21.12], [-5.75, 3.12, 21.94], [-4.31, 1.0, 22.55], [-5.75, 4.32, 23.32], [-4.31, 3.78, 24.29], [-2.88, 1.6, 6.94], [-1.44, 2.12, 7.92], [-2.88, 3.2, 8.69], [-1.44, 0.92, 9.3], [-2.88, 0.0, 10.11], [-1.44, 3.54, 10.96], [-2.88, 1.34, 11.47], [-1.44, 2.2, 12.32], [-2.88, 3.06, 13.17], [-1.44, 0.86, 13.66], [-2.88, 0.0, 14.52], [-1.44, 3.54, 15.37], [-2.88, 1.34, 15.86], [-1.44, 2.2, 16.72], [-2.88, 3.06, 17.57], [-1.44, 0.86, 18.06], [-2.88, 0.0, 18.92], [-1.44, 3.54, 19.76], [-2.88, 1.34, 20.28], [-1.44, 2.2, 21.12], [-2.88, 3.12, 21.93], [-1.44, 1.0, 22.55], [-2.88, 4.32, 23.31], [-1.44, 3.78, 24.28], [-0.0, 1.6, 6.94], [-12.94, 2.12, 7.92], [-14.38, 3.2, 8.69], [-12.94, 0.92, 9.3], [-14.38, 0.0, 10.11], [-12.94, 3.54, 10.96], [-0.0, 1.34, 11.47], [-12.94, 2.2, 12.32], [0.0, 3.06, 13.17], [-12.94, 0.86, 13.66], [0.0, 0.0, 14.52], [-12.94, 3.54, 15.37], [0.0, 1.34, 15.86], [-12.94, 2.2, 16.72], [0.0, 3.06, 17.57], [-12.94, 0.86, 18.06], [0.0, 0.0, 18.92], [-12.94, 3.54, 19.76], [-14.38, 1.34, 20.28], [-12.94, 2.2, 21.12], [-14.38, 3.12, 21.93], [-12.94, 1.0, 22.55], [-14.38, 4.32, 23.31], [-12.94, 3.78, 24.27], [-10.51, 2.28, 37.57], [-10.51, 3.74, 37.57], [-10.5, 2.36, 34.03], [-11.7, 3.11, 34.03], [-10.5, 2.4, 30.63], [-10.5, 3.85, 30.63], [-10.52, 2.4, 27.25], [-11.72, 3.14, 27.21], [-12.9, 2.28, 37.57], [-12.9, 3.74, 37.57], [-12.9, 2.36, 34.03], [-14.09, 3.11, 34.03], [-12.9, 2.4, 30.6], [-12.9, 3.85, 30.6], [-12.92, 2.4, 27.2], [-14.12, 3.14, 27.21], [-11.71, 0.08, 37.57], [-11.71, 1.54, 37.57], [-11.7, 0.16, 34.03], [-12.9, 0.91, 34.03], [-11.7, 0.2, 30.61], [-11.7, 1.65, 30.61], [-11.72, 0.2, 27.21], [-12.92, 0.94, 27.2], [-0.92, 2.28, 37.57], [-0.92, 3.74, 37.57], [-0.92, 2.36, 34.03], [-2.11, 3.11, 34.03], [-0.92, 2.4, 30.63], [-0.92, 3.85, 30.63], [-0.94, 2.4, 27.25], [-2.14, 3.14, 27.3], [-14.1, 0.08, 37.57], [-14.1, 1.54, 37.57], [-14.09, 0.16, 34.03], [-0.92, 0.91, 34.03], [-14.1, 0.2, 30.61], [-14.1, 1.65, 30.61], [-14.12, 0.2, 27.21], [-0.94, 0.94, 27.25], [-3.32, 2.28, 37.57], [-3.32, 3.74, 37.57], [-3.31, 2.36, 34.03], [-4.51, 3.11, 34.03], [-3.31, 2.4, 30.69], [-3.31, 3.85, 30.69], [-3.33, 2.4, 27.35], [-4.53, 3.14, 27.38], [-2.12, 0.08, 37.57], [-2.12, 1.54, 37.57], [-2.11, 0.16, 34.03], [-3.31, 0.91, 34.03], [-2.11, 0.2, 30.66], [-2.12, 1.65, 30.66], [-2.14, 0.2, 27.3], [-3.33, 0.94, 27.35], [-5.72, 2.28, 37.57], [-5.72, 3.74, 37.57], [-5.71, 2.36, 34.03], [-6.91, 3.11, 34.03], [-5.71, 2.4, 30.72], [-5.71, 3.85, 30.72], [-5.73, 2.4, 27.39], [-6.93, 3.14, 27.38], [-4.52, 0.08, 37.57], [-4.52, 1.54, 37.57], [-4.51, 0.16, 34.03], [-5.71, 0.91, 34.03], [-4.51, 0.2, 30.71], [-4.51, 1.65, 30.71], [-4.53, 0.2, 27.38], [-5.73, 0.94, 27.39], [-8.11, 2.28, 37.57], [-8.11, 3.74, 37.57], [-8.1, 2.36, 34.03], [-9.3, 3.11, 34.03], [-8.11, 2.4, 30.69], [-8.1, 3.85, 30.69], [-8.13, 2.4, 27.34], [-9.32, 3.14, 27.3], [-6.91, 0.08, 37.57], [-6.91, 1.54, 37.57], [-6.91, 0.16, 34.03], [-8.1, 0.91, 34.03], [-6.91, 0.2, 30.71], [-6.91, 1.65, 30.71], [-6.93, 0.2, 27.38], [-8.12, 0.94, 27.34], [-9.31, 0.08, 37.57], [-9.31, 1.54, 37.57], [-9.3, 0.16, 34.03], [-10.5, 0.91, 34.03], [-9.3, 0.2, 30.66], [-9.3, 1.65, 30.66], [-9.32, 0.2, 27.29], [-10.52, 0.94, 27.25]], "largest_force_eV_per_A": 0.066}, "notes_on_the_results": {"warnings": ["The Fermi level has reached r²SCAN's own conduction band, whose carriers hold it back, so the barriers are less sure. The edges are read just behind the relaxed atoms.", "A negative barrier's size isn't reliable, since the edges were corrected after the charge had settled, and the k-mesh misses the band's extremum. It means that there is little or no barrier, and that the other is about the gap.", "C has few states at its Fermi level, which its faces, strain or doping can therefore move, and it's calculated without spin–orbit coupling. On this k-mesh its slab shows a gap of 0.29 eV, within which that level is unsure, and the standard errors allow half of it."]}, "run_times": ["structure search with the learned potential PET-MAD and D3 (216 atoms): 1,040 s on 16 vCPUs (AMD EPYC).", "r²SCAN+rVV10 potentials and edges of a bulk crystal in our DFT code (6 atoms): 4 s on 16 vCPUs (AMD EPYC).", "HSE06 band edges of a bulk crystal in our DFT code (6 atoms): 5 s on 16 vCPUs (AMD EPYC).", "r²SCAN+rVV10 relaxation of a slab in our DFT code, 3 runs (96 to 216 atoms): 215 to 1,202 s each on 16 vCPUs (AMD EPYC).", "r²SCAN+rVV10 single point of a slab in our DFT code, 2 runs (120 to 216 atoms): 201 to 545 s each on 60 vCPUs (Intel Xeon).", "r²SCAN+rVV10 single point of a slab in our DFT code (96 atoms): 77 s on 16 vCPUs (AMD EPYC)."]}